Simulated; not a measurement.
{"material": "P6₄22 TaSi₂(10-10) on P6₃mc BeO(11-20)", "family": "metals on semiconductors and insulators", "design": {"substrate": "BeO", "film": "TaSi2", "fit": 1}, "method": "One abrupt interface between two stoichiometric slabs in vacuum, at 0 K, with the film strained to the substrate. Indices are on the axes of each space group's standard setting. Each crystal was relaxed beforehand in r²SCAN+rVV10 in VASP. The learned potential PET-MAD ranked its faces and endings, and with D3 chose the arrangement, and but for magnetic metals and some other magnets set the film's thinning and inner displacements and each slab's far face, which DFT holds as they are. r²SCAN+rVV10 in our DFT code (PAW, 480 eV, dipole correction) relaxed up to 6 Å on each side of the interface, and the same atoms of each slab alone, for up to three pairs of endings. The values are those of the pair with the highest work of separation less the cost of its two cuts, which is the potential's less what the bare slabs gain in DFT. Band edges are those of the unstrained bulk crystals in HSE06, plus any spin–orbit shift from r²SCAN in VASP, lined up by the atoms' potentials in each slab's middle, and followed to the interface along any field there.", "check_against_measurements": {"summary": "The barriers were compared with published measurements on 249 pairs, whatever face was measured and with a pair's two barriers related by its measured gap, and were 0.45 eV off for electrons and 0.53 for holes (root mean square), with the largest misses on wide gaps. Their differences between two substrates under one metal beat predicting none, though for electrons only narrowly without the gaps of over 5 eV, but those between two metals on one substrate didn't: they were 0.44 eV off against 0.38, though 70% of those measured at 0.2 eV or more had the right sign. The works were compared with those of 62 pairs, mostly from liquid drops on ceramics or glass and then raised by 28% (the median by which the solid metals' calculated surface energies exceed their liquids' measured surface tensions), and were 0.76 J/m² too high on average, most of all on nitrides, SiC and diamond, and their differences were worse than predicting none (1.04 against 0.54 J/m²). The dipole is unchecked. Where two metals' barriers were calculated to differ by 0.65 eV or more, the measured difference was typically a third of that, so a ranking of metals is the calculation's, and may not hold in real contacts. The 25 electron barriers that were calculated at 0.6 eV or less, with 1.5 eV or more for holes, were 0.5 eV too low on average. About a fifth of the library was added after this comparison: most of its magnets, ordered alloys and semimetals, every crystal of over 24 atoms, and those with Pr, Nd or a noble gas. Eleven electron barriers with those metals, seven of them Cr's, were then 0.77 eV off, or 0.43 without Cr on BN, which was 2.2 eV too low. Three more were stopped unfinished.", "properties": {"electron barrier": {"bar": "missed, with an error in a change of substrate of 0.63 eV, against a bar of 0.40 and 1.31 for predicting no change", "least_change_taken_as_resolved": "0.65 eV"}, "hole barrier": {"bar": "missed, with an error in a change of substrate of 0.80 eV, against a bar of 0.40 and 1.71 for predicting no change", "least_change_taken_as_resolved": "0.8 eV"}}, "failed": {"a barrier's change between two metals on one substrate": "an error of 0.44 eV, against a bar of 0.40 and 0.38 for predicting no change", "work of separation": "an error in a change of 1.04 J/m², against a bar of 0.45 and 0.54 for predicting no change"}}, "known_limit": "Against measurements of liquid metals on crystals with a gap, this method's works of separation did worse than predicting no change. They are those of ideal, clean faces, and can be many times the measured ones, above all on diamond, SiC and nitrides.", "warnings": ["Nothing tests how far the two crystals would react in time, or whether this interface could be grown. Other faces, endings or oxygen contents can give very different values."], "substrate": {"formula": "BeO", "space_group": "P6_3mc", "lattice_lengths_A": [2.689, 2.689, 4.366], "face": "(11-20)", "cells_in_the_ending": 1, "outer_planes_before_relaxing": "Be₂O₂, Be₂O₂ at 1.3 Å, Be₂O₂ at 2.7 Å", "on_the_relaxed_bare_face": "each element's outermost atom lies at a depth of 0.0 Å for O and 0.2 Å for Be", "hse06_gap_eV": 9.59, "r2scan_rvv10_gap_without_spin_orbit_coupling_eV": 8.51, "spin_orbit_coupling_included": false, "bare_ionisation_energy_eV": 8.56, "bare_electron_affinity_eV": -1.03}, "film": {"formula": "TaSi2", "space_group": "P6_422", "lattice_lengths_A": [4.767, 4.767, 6.553], "face": "(10-10)", "cells_in_the_ending": 1, "outer_planes_before_relaxing": "Ta, Si₂ at 0.7 Å, Si at 1.3 Å, Ta₂ at 2.1 Å", "on_the_relaxed_bare_face": "each element's outermost atom lies at a depth of 0.0 Å for Ta and 0.3 Å for Si", "note": "The lattice lengths are the unstrained crystal's, and the bare levels the strained film's.", "bare_work_function_eV": 3.81}, "fit": "2 cells of TaSi₂(10-10) on 3 of BeO(11-20), with [1-210] along [1-100], in 61.0 Å² and 198 atoms; the film is strained by −0.1% and −2.3% in the plane and +0.5% along its normal", "values": {"electron_barrier_eV": 4.64, "hole_barrier_eV": 4.95, "work_of_separation_J_per_m2": 0.93, "shortest_distance_across_A": 2.18, "interface_dipole_eV": 0.21}, "standard_errors": {}, "definitions": {"electron_barrier_eV": "The substrate's conduction edge less the Fermi level.", "hole_barrier_eV": "The Fermi level less the substrate's valence edge.", "work_of_separation_J_per_m2": "The energy to part the interface into two relaxed slabs, with the film still strained.", "shortest_distance_across_A": "The shortest distance between an atom of the substrate and one of the film.", "interface_dipole_eV": "How far joining raises the film's levels against the substrate's, from where a common vacuum level puts them."}, "search": ["the learned potential PET-MAD, with D3's dispersion, relaxed 32 placings of 2 pairs of endings, and has a work of separation of 1.29 J/m² for this one", "BeO ends, before relaxing and in one cell of its face, in Be₂O₂, Be₂O₂ at 1.3 Å, Be₂O₂ at 2.7 Å", "TaSi₂ ends, before relaxing and in one cell of its face, in Ta, Si₂ at 0.7 Å, Si at 1.3 Å, Ta₂ at 2.1 Å", "TaSi₂ is chiral, and the search may have laid it in either hand"], "other_endings": ["in the same DFT with TaSi₂ ending in Si₂, Si at 0.7 Å, Ta₂ at 1.4 Å, Si at 2.2 Å, which ranks 0.33 J/m² behind: electron barrier 4.84 eV, hole barrier 4.75 eV, dipole +0.71 eV and work of separation 0.60 J/m², with a bare work function of 4.52 eV for TaSi₂ and Si–O nearest across (its joined cell's furthest atom, of Si, moved 0.41 Å)"], "bonding": "shortest distance across 2.18 Å (Ta–O, the film's atom first); contacts within 1.17 times their covalent radii and 0.7 Å of both atoms' shortest: Ta–O 3.3 per nm² at 2.18–2.26 Å, Ta–Be 3.3 per nm² at 2.85–2.92 Å", "structure": {"cell_A": [[0.0, 4.657, 0.0], [-13.099, 0.0, 0.0], [0.0, 0.0, 40.96]], "symbols": "Be Be O O Be Be O O Be Be O O Be Be O O Be Be O O Be Be O O Be Be O O Be Be O O Be Be O O Be Be O O Be Be O O Be Be O O Be Be O O Be Be O O Be Be O O Be Be O O Be Be O O Be Be O O Be Be O O Be Be O O Be Be O O Be Be O O Be Be O O Be Be O O Be Be O O Be Be O O Be Be O O Be Be O O Be Be O O Be Be O O Be Be O O Be Be O O Be Be O O Be Be O O Be Be O O Be Be O O Si Si Si Ta Ta Si Si Si Ta Si Si Si Ta Ta Si Si Si Ta Si Si Si Ta Ta Si Si Si Ta Si Si Si Ta Ta Si Si Si Ta Si Si Si Ta Ta Si Si Si Ta Si Si Si Ta Ta Si Si Si Ta", "substrate_atoms": 144, "positions_from_the_learned_potential_A": [[-4.47, 0.61, 6.71], [-6.66, 4.05, 6.71], [-5.98, 0.76, 6.53], [-8.16, 3.9, 6.53], [-4.36, 3.09, 7.79], [-6.55, 1.57, 7.79], [-6.01, 3.11, 7.82], [-8.19, 1.55, 7.82], [-4.37, 0.77, 9.2], [-6.55, 3.89, 9.2], [-6.02, 0.78, 9.18], [-8.2, 3.88, 9.18], [-4.37, 3.1, 10.52], [-6.55, 1.55, 10.52], [-6.02, 3.1, 10.52], [-8.2, 1.55, 10.52], [-4.37, 0.78, 11.86], [-6.55, 3.88, 11.86], [-6.02, 0.78, 11.86], [-8.2, 3.88, 11.86], [-4.37, 3.1, 13.21], [-6.55, 1.55, 13.21], [-6.02, 3.1, 13.21], [-8.2, 1.55, 13.21], [-4.37, 0.78, 14.55], [-6.55, 3.88, 14.55], [-6.02, 0.78, 14.55], [-8.2, 3.88, 14.55], [-4.37, 3.1, 15.9], [-6.55, 1.55, 15.9], [-6.02, 3.1, 15.9], [-8.2, 1.55, 15.9], [-4.37, 0.78, 17.21], [-6.56, 3.87, 17.21], [-6.01, 0.76, 17.24], [-8.2, 3.87, 17.25], [-4.37, 3.11, 18.52], [-6.56, 1.54, 18.53], [-6.01, 3.08, 18.57], [-8.19, 1.51, 18.61], [-4.36, 0.79, 19.89], [-6.54, 3.85, 19.9], [-6.0, 0.74, 19.92], [-8.17, 3.79, 19.94], [-4.47, 3.0, 21.0], [-6.59, 1.63, 21.05], [-5.98, 3.03, 21.19], [-8.13, 1.4, 21.3], [-0.11, 0.61, 6.71], [-2.29, 4.05, 6.71], [-1.61, 0.76, 6.53], [-3.79, 3.9, 6.53], [-13.1, 3.09, 7.79], [-2.18, 1.57, 7.79], [-1.65, 3.11, 7.82], [-3.83, 1.55, 7.82], [-0.0, 0.77, 9.2], [-2.19, 3.89, 9.2], [-1.65, 0.78, 9.18], [-3.83, 3.88, 9.18], [-0.0, 3.1, 10.52], [-2.18, 1.55, 10.52], [-1.65, 3.1, 10.52], [-3.83, 1.55, 10.52], [-0.0, 0.78, 11.86], [-2.18, 3.88, 11.86], [-1.65, 0.78, 11.86], [-3.83, 3.88, 11.86], [-0.0, 3.1, 13.21], [-2.18, 1.55, 13.21], [-1.65, 3.1, 13.21], [-3.83, 1.55, 13.21], [-0.0, 0.78, 14.55], [-2.18, 3.88, 14.55], [-1.65, 0.78, 14.55], [-3.83, 3.88, 14.55], [-0.0, 3.1, 15.9], [-2.18, 1.55, 15.9], [-1.65, 3.1, 15.9], [-3.83, 1.55, 15.9], [-13.09, 0.79, 17.23], [-2.17, 3.9, 17.21], [-1.65, 0.79, 17.25], [-3.82, 3.89, 17.24], [-13.08, 3.12, 18.58], [-2.18, 1.6, 18.54], [-1.65, 3.14, 18.6], [-3.83, 1.57, 18.56], [-13.08, 0.82, 19.94], [-2.19, 3.97, 19.88], [-1.65, 0.85, 19.95], [-3.83, 3.93, 19.91], [-0.0, 3.08, 21.24], [-2.28, 1.76, 21.09], [-1.67, 3.23, 21.28], [-3.81, 1.64, 21.16], [-8.84, 0.61, 6.71], [-11.02, 4.05, 6.71], [-10.34, 0.76, 6.53], [-12.53, 3.9, 6.53], [-8.73, 3.09, 7.79], [-10.91, 1.57, 7.79], [-10.38, 3.11, 7.82], [-12.56, 1.55, 7.82], [-8.74, 0.77, 9.2], [-10.92, 3.89, 9.2], [-10.38, 0.78, 9.18], [-12.57, 3.88, 9.18], [-8.73, 3.1, 10.52], [-10.92, 1.55, 10.52], [-10.38, 3.1, 10.52], [-12.57, 1.55, 10.52], [-8.73, 0.78, 11.86], [-10.92, 3.88, 11.86], [-10.38, 0.78, 11.86], [-12.57, 3.88, 11.86], [-8.73, 3.1, 13.21], [-10.92, 1.55, 13.21], [-10.38, 3.1, 13.21], [-12.57, 1.55, 13.21], [-8.73, 0.78, 14.55], [-10.92, 3.88, 14.55], [-10.38, 0.78, 14.55], [-12.57, 3.88, 14.55], [-8.73, 3.1, 15.9], [-10.92, 1.55, 15.9], [-10.38, 3.1, 15.9], [-12.57, 1.55, 15.9], [-8.75, 0.76, 17.21], [-10.92, 3.88, 17.23], [-10.38, 0.77, 17.25], [-12.56, 3.89, 17.25], [-8.76, 3.06, 18.54], [-10.93, 1.55, 18.57], [-10.38, 3.09, 18.58], [-12.56, 1.57, 18.57], [-8.76, 0.66, 19.89], [-10.92, 3.87, 19.96], [-10.37, 0.75, 19.96], [-12.57, 3.92, 19.97], [-8.81, 2.84, 21.05], [-11.0, 1.62, 21.21], [-10.28, 3.04, 21.21], [-12.56, 1.63, 21.19], [-12.97, 3.26, 34.43], [-10.36, 1.28, 34.43], [-8.39, 4.59, 33.95], [-12.74, 1.04, 33.23], [-10.6, 3.49, 33.23], [-8.39, 2.26, 32.61], [-10.58, 1.18, 31.81], [-12.75, 3.35, 31.8], [-8.4, 4.59, 31.17], [-12.77, 1.14, 30.53], [-10.56, 3.39, 30.52], [-8.39, 2.26, 29.9], [-12.75, 3.43, 29.13], [-10.59, 1.1, 29.13], [-8.39, 4.62, 28.4], [-10.57, 3.5, 27.75], [-12.77, 1.04, 27.75], [-8.38, 2.3, 27.08], [-12.76, 3.46, 26.45], [-10.57, 1.08, 26.45], [-8.4, 0.01, 25.79], [-12.77, 1.09, 25.1], [-10.57, 3.45, 25.11], [-8.42, 2.4, 24.23], [-10.73, 1.04, 23.64], [-12.56, 3.52, 23.62], [-8.5, 0.15, 23.12], [-6.42, 3.26, 34.43], [-3.81, 1.28, 34.43], [-1.84, 4.59, 33.95], [-6.19, 1.04, 33.23], [-4.05, 3.49, 33.23], [-1.85, 2.26, 32.61], [-4.04, 1.18, 31.81], [-6.2, 3.35, 31.8], [-1.85, 4.59, 31.17], [-6.22, 1.14, 30.53], [-4.01, 3.39, 30.52], [-1.84, 2.26, 29.9], [-6.2, 3.43, 29.13], [-4.04, 1.1, 29.13], [-1.86, 4.57, 28.4], [-4.04, 3.46, 27.71], [-6.2, 1.07, 27.7], [-1.85, 2.23, 27.09], [-6.22, 3.52, 26.39], [-4.02, 1.01, 26.39], [-1.84, 4.52, 25.81], [-6.19, 1.18, 24.98], [-4.04, 3.35, 25.0], [-1.84, 2.1, 24.23], [-3.93, 0.92, 23.67], [-6.32, 3.58, 23.67], [-1.73, 4.36, 23.12]], "relaxed_positions_A": [[-4.47, 0.61, 6.71], [-6.66, 4.05, 6.71], [-5.98, 0.76, 6.53], [-8.16, 3.9, 6.53], [-4.36, 3.09, 7.79], [-6.55, 1.57, 7.79], [-6.01, 3.11, 7.82], [-8.19, 1.55, 7.82], [-4.37, 0.77, 9.2], [-6.55, 3.89, 9.2], [-6.02, 0.78, 9.18], [-8.2, 3.88, 9.18], [-4.37, 3.1, 10.52], [-6.55, 1.55, 10.52], [-6.02, 3.1, 10.52], [-8.2, 1.55, 10.52], [-4.37, 0.78, 11.86], [-6.55, 3.88, 11.86], [-6.02, 0.78, 11.86], [-8.2, 3.88, 11.86], [-4.37, 3.1, 13.21], [-6.55, 1.55, 13.21], [-6.02, 3.1, 13.21], [-8.2, 1.55, 13.21], [-4.37, 0.78, 14.55], [-6.55, 3.88, 14.55], [-6.02, 0.78, 14.55], [-8.2, 3.88, 14.55], [-4.37, 3.1, 15.9], [-6.55, 1.55, 15.9], [-6.02, 3.1, 15.9], [-8.2, 1.55, 15.9], [-4.36, 0.78, 17.23], [-6.55, 3.87, 17.23], [-6.02, 0.76, 17.23], [-8.2, 3.86, 17.24], [-4.36, 3.11, 18.54], [-6.55, 1.53, 18.55], [-6.01, 3.08, 18.55], [-8.2, 1.51, 18.6], [-4.36, 0.8, 19.92], [-6.55, 3.84, 19.92], [-6.01, 0.73, 19.91], [-8.18, 3.79, 19.94], [-4.48, 3.02, 21.04], [-6.58, 1.6, 21.1], [-5.99, 3.01, 21.15], [-8.13, 1.39, 21.29], [-0.11, 0.61, 6.71], [-2.29, 4.05, 6.71], [-1.61, 0.76, 6.53], [-3.79, 3.9, 6.53], [-13.1, 3.09, 7.79], [-2.18, 1.57, 7.79], [-1.65, 3.11, 7.82], [-3.83, 1.55, 7.82], [-0.0, 0.77, 9.2], [-2.19, 3.89, 9.2], [-1.65, 0.78, 9.18], [-3.83, 3.88, 9.18], [-0.0, 3.1, 10.52], [-2.18, 1.55, 10.52], [-1.65, 3.1, 10.52], [-3.83, 1.55, 10.52], [-0.0, 0.78, 11.86], [-2.18, 3.88, 11.86], [-1.65, 0.78, 11.86], [-3.83, 3.88, 11.86], [-0.0, 3.1, 13.21], [-2.18, 1.55, 13.21], [-1.65, 3.1, 13.21], [-3.83, 1.55, 13.21], [-0.0, 0.78, 14.55], [-2.18, 3.88, 14.55], [-1.65, 0.78, 14.55], [-3.83, 3.88, 14.55], [-0.0, 3.1, 15.9], [-2.18, 1.55, 15.9], [-1.65, 3.1, 15.9], [-3.83, 1.55, 15.9], [-13.09, 0.79, 17.25], [-2.17, 3.9, 17.24], [-1.65, 0.79, 17.25], [-3.82, 3.89, 17.23], [-13.08, 3.13, 18.62], [-2.18, 1.59, 18.58], [-1.65, 3.15, 18.61], [-3.83, 1.57, 18.55], [-13.07, 0.82, 19.99], [-2.19, 3.97, 19.93], [-1.65, 0.85, 19.97], [-3.83, 3.93, 19.91], [-0.02, 3.08, 21.29], [-2.29, 1.76, 21.15], [-1.67, 3.23, 21.3], [-3.81, 1.66, 21.13], [-8.84, 0.61, 6.71], [-11.02, 4.05, 6.71], [-10.34, 0.76, 6.53], [-12.53, 3.9, 6.53], [-8.73, 3.09, 7.79], [-10.91, 1.57, 7.79], [-10.38, 3.11, 7.82], [-12.56, 1.55, 7.82], [-8.74, 0.77, 9.2], [-10.92, 3.89, 9.2], [-10.38, 0.78, 9.18], [-12.57, 3.88, 9.18], [-8.73, 3.1, 10.52], [-10.92, 1.55, 10.52], [-10.38, 3.1, 10.52], [-12.57, 1.55, 10.52], [-8.73, 0.78, 11.86], [-10.92, 3.88, 11.86], [-10.38, 0.78, 11.86], [-12.57, 3.88, 11.86], [-8.73, 3.1, 13.21], [-10.92, 1.55, 13.21], [-10.38, 3.1, 13.21], [-12.57, 1.55, 13.21], [-8.73, 0.78, 14.55], [-10.92, 3.88, 14.55], [-10.38, 0.78, 14.55], [-12.57, 3.88, 14.55], [-8.73, 3.1, 15.9], [-10.92, 1.55, 15.9], [-10.38, 3.1, 15.9], [-12.57, 1.55, 15.9], [-8.74, 0.76, 17.24], [-10.92, 3.87, 17.25], [-10.38, 0.77, 17.25], [-12.57, 3.89, 17.25], [-8.76, 3.06, 18.56], [-10.92, 1.54, 18.61], [-10.39, 3.09, 18.59], [-12.57, 1.56, 18.58], [-8.75, 0.66, 19.93], [-10.91, 3.87, 20.01], [-10.37, 0.75, 19.97], [-12.56, 3.92, 19.98], [-8.79, 2.83, 21.09], [-10.99, 1.63, 21.28], [-10.27, 3.05, 21.22], [-12.55, 1.64, 21.22], [-13.0, 3.28, 34.58], [-10.39, 1.3, 34.58], [-8.43, 4.62, 34.1], [-12.77, 1.06, 33.38], [-10.63, 3.52, 33.38], [-8.43, 2.29, 32.76], [-10.62, 1.21, 31.96], [-12.79, 3.37, 31.95], [-8.43, 4.62, 31.32], [-12.81, 1.16, 30.68], [-10.59, 3.42, 30.67], [-8.42, 2.29, 30.05], [-12.78, 3.45, 29.28], [-10.62, 1.13, 29.28], [-8.42, 4.64, 28.53], [-10.62, 3.51, 27.85], [-12.78, 1.08, 27.85], [-8.41, 2.32, 27.2], [-12.81, 3.52, 26.53], [-10.6, 1.08, 26.54], [-8.42, 0.02, 25.9], [-12.82, 1.15, 25.18], [-10.59, 3.45, 25.19], [-8.4, 2.46, 24.32], [-10.75, 1.01, 23.71], [-12.54, 3.71, 23.62], [-8.51, 0.2, 23.18], [-6.45, 3.28, 34.58], [-3.84, 1.3, 34.58], [-1.88, 4.62, 34.1], [-6.22, 1.06, 33.38], [-4.08, 3.52, 33.38], [-1.88, 2.29, 32.76], [-4.07, 1.21, 31.96], [-6.24, 3.37, 31.95], [-1.88, 4.62, 31.32], [-6.26, 1.16, 30.68], [-4.04, 3.42, 30.67], [-1.87, 2.29, 30.05], [-6.23, 3.45, 29.28], [-4.07, 1.13, 29.28], [-1.88, 4.6, 28.52], [-4.07, 3.48, 27.84], [-6.23, 1.09, 27.84], [-1.89, 2.26, 27.2], [-6.25, 3.56, 26.51], [-4.05, 1.02, 26.51], [-1.88, 4.55, 25.9], [-6.23, 1.23, 25.1], [-4.08, 3.34, 25.11], [-1.94, 2.09, 24.33], [-3.96, 0.87, 23.73], [-6.34, 3.66, 23.74], [-1.76, 4.33, 23.17]], "largest_force_eV_per_A": 0.064}, "run_times": ["structure search with the learned potential PET-MAD and D3 (198 atoms): 468 s on 16 vCPUs (Intel Xeon).", "r²SCAN+rVV10 potentials and edges of a bulk crystal in our DFT code (4 atoms): 3 s on 16 vCPUs (AMD EPYC).", "HSE06 band edges of a bulk crystal in our DFT code (4 atoms): 4 s on 16 vCPUs (AMD EPYC).", "r²SCAN+rVV10 relaxation of a slab in our DFT code, 5 runs (54 to 198 atoms): 36 to 761 s each on 16 vCPUs (AMD EPYC, Intel Xeon).", "r²SCAN+rVV10 single point of a slab in our DFT code, 5 runs (54 to 198 atoms): 83 to 436 s each on 16 vCPUs (Intel Xeon)."]}